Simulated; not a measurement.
{"material": "C2/c SrSiO₃(10-1) on R-3m Bi₂Se₃(0001)", "family": "junctions of semiconductors and insulators", "design": {"substrate": "Bi2Se3", "film": "SrSiO3", "fit": 1}, "method": "One abrupt interface between two stoichiometric slabs in vacuum, at 0 K, with the film strained to the substrate. Indices are on the axes of each space group's standard setting. Each crystal was relaxed beforehand in r²SCAN+rVV10 in VASP. The learned potential PET-MAD ranked its faces and endings, and with D3 chose the arrangement, and but for magnetic metals and some other magnets set the film's thinning and inner displacements and each slab's far face, which DFT holds as they are. r²SCAN+rVV10 in our DFT code (PAW, 480 eV, dipole correction) relaxed up to 6 Å on each side of the interface, and the same atoms of each slab alone, for up to three pairs of endings. The values are those of the pair with the highest work of separation less the cost of its two cuts, which is the potential's less what the bare slabs gain in DFT. Band edges are those of the unstrained bulk crystals in HSE06, plus any spin–orbit shift, lined up by the atoms' potentials in each slab's middle, and followed to the interface along any field there. The spin–orbit shifts of Bi₂Se₃ are HSE06's own, on that build. They're how far the whole zone's edges move, against the mean potential, when the coupling is turned on. The spin–orbit shifts of SrSiO₃ are from r²SCAN in VASP.", "check_against_measurements": {"summary": "The valence offsets were compared with published measurements on 103 pairs, whatever face was measured, and the conduction offsets on 40, many of them derived from measured gaps. They were 0.91 and 0.93 eV off (root mean square). Half of the valence offsets were within 0.38 eV, but 19 missed by over 1 eV, and the worst by 3.9 eV. Sorted afterwards, those with a face that is said to be made neutral by a partly filled plane, or with a warning of a field, did no better than predicting no change, and those with a gap of over 6 eV were about 1.2 eV off. The work and the dipole are unchecked. About a fifth of the library was added after this comparison: most of its magnets, ordered alloys and semimetals, every crystal of over 24 atoms, and those with Pr, Nd or a noble gas.", "properties": {"valence offset": {"bar": "missed, with a mean error in a change of 0.92 eV, against a bar of 0.35 and 1.76 for predicting no change", "least_change_taken_as_resolved": "0.95 eV"}, "conduction offset": {"bar": "missed, with a mean error in a change of 0.70 eV, against a bar of 0.35 and 1.42 for predicting no change", "least_change_taken_as_resolved": "0.95 eV"}}}, "known_limit": "Our DFT code often warns that a k-mesh, which is shifted off Γ, lacks the crystal's symmetry. For 107 bulk crystals with that warning, the HSE06 gaps were within 0.1 eV of VASP's. Its effect on the slabs is untested.", "warnings": ["Only those faces of SrSiO₃ that have small cells were tried, so it may have one of lower energy.", "Nothing tests how far the two crystals would react in time, or whether this interface could be grown. Other faces, endings or oxygen contents can give very different values."], "caution": "Some of these results are doubtful; see the notes after them.", "substrate": {"formula": "Bi2Se3", "space_group": "R-3m", "lattice_lengths_A": [4.148, 4.148, 29.205], "face": "(0001)", "cells_in_the_ending": 1, "outer_planes_before_relaxing": "Se, Bi at 1.6 Å", "on_the_relaxed_bare_face": "each element's outermost atom lies at a depth of 0.0 Å for Se and 1.5 Å for Bi", "hse06_gap_eV": null, "r2scan_rvv10_gap_without_spin_orbit_coupling_eV": 0.57, "spin_orbit_coupling_included": true, "bare_ionisation_energy_eV": null, "bare_electron_affinity_eV": null}, "film": {"formula": "SrSiO3", "space_group": "C2/c", "lattice_lengths_A": [12.29, 7.119, 10.878], "face": "(10-1)", "cells_in_the_ending": 1, "outer_planes_before_relaxing": "O₂, Sr₂ at 1.0 Å, Si₂O₂ at 1.5 Å, O₄ at 1.7 Å", "on_the_relaxed_bare_face": "each element's outermost atom lies at a depth of 0.0 Å for O, 1.0 Å for Sr and 1.2 Å for Si", "note": "The lattice lengths are the unstrained crystal's, and the bare levels the strained film's.", "hse06_gap_eV": 6.45, "r2scan_rvv10_gap_without_spin_orbit_coupling_eV": 5.24, "spin_orbit_coupling_included": true, "bare_ionisation_energy_eV": 8.04, "bare_electron_affinity_eV": 1.59}, "fit": "1 cell of SrSiO₃(10-1) on 6 of Bi₂Se₃(0001), with [010] along [10-10], in 89.4 Å² and 210 atoms; the film is strained by +0.9% and −4.9% in the plane and +1.3% along its normal", "values": {"valence_offset_eV": null, "conduction_offset_eV": null, "work_of_separation_J_per_m2": 0.39, "shortest_distance_across_A": 2.2, "interface_dipole_eV": -0.42, "alignment": null}, "standard_errors": {}, "definitions": {"valence_offset_eV": "The film's valence edge less the substrate's.", "conduction_offset_eV": "The film's conduction edge less the substrate's.", "work_of_separation_J_per_m2": "The energy to part the interface into two relaxed slabs, with the film still strained.", "shortest_distance_across_A": "The shortest distance between an atom of the substrate and one of the film.", "interface_dipole_eV": "How far joining raises the film's levels against the substrate's, from where a common vacuum level puts them."}, "search": ["the learned potential PET-MAD, with D3's dispersion, relaxed 32 placings, and has a work of separation of 0.41 J/m² for this one", "Bi₂Se₃ ends, before relaxing and in one cell of its face, in Se, Bi at 1.6 Å", "SrSiO₃ ends, before relaxing and in one cell of its face, in O₂, Sr₂ at 1.0 Å, Si₂O₂ at 1.5 Å, O₄ at 1.7 Å"], "other_endings": [], "bonding": "shortest distance across 2.20 Å (O–Bi, the film's atom first); contacts within 1.17 times their covalent radii and 0.7 Å of both atoms' shortest: O–Bi 1.1 per nm² at 2.20 Å, Sr–Se 4.5 per nm² at 3.22–3.56 Å", "structure": {"cell_A": [[0.0, 7.184, 0.0], [-12.443, 0.0, 0.0], [0.0, 0.0, 61.44]], "symbols": "Se Bi Se Bi Se Se Bi Se Bi Se Se Bi Se Bi Se Se Bi Se Bi Se Se Bi Se Bi Se Se Bi Se Bi Se Se Bi Se Bi Se Se Bi Se Bi Se Se Bi Se Bi Se Se Bi Se Bi Se Se Bi Se Bi Se Se Bi Se Bi Se Se Bi Se Bi Se Se Bi Se Bi Se Se Bi Se Bi Se Se Bi Se Bi Se Se Bi Se Bi Se Se Bi Se Bi Se O O Sr Sr Si Si O O O O O O Sr Sr Si Si O O O O O O O O Si Si Sr Sr O O O O Sr Sr Si Si O O O O O O Sr Sr Si Si O O O O O O O O Si Si Sr Sr O O O O Sr Sr Si Si O O O O O O Sr Sr Si Si O O O O O O O O Si Si Sr Sr O O O O Sr Sr Si Si O O O O O O Sr Sr Si Si O O O O O O O O Si Si Sr Sr O O", "substrate_atoms": 90, "positions_from_the_learned_potential_A": [[-6.21, 3.6, 6.96], [-6.22, 1.2, 8.5], [-8.29, 2.4, 10.43], [-8.3, 0.0, 12.35], [-6.22, 1.2, 13.91], [-8.3, 2.39, 16.66], [-8.3, 0.0, 18.22], [-6.22, 1.2, 20.15], [-8.3, 2.39, 22.09], [-8.3, 0.0, 23.64], [-6.22, 1.2, 26.39], [-8.3, 2.39, 27.95], [-8.36, 0.04, 29.88], [-6.18, 1.23, 31.61], [-8.15, 2.38, 33.2], [-8.29, 0.01, 6.96], [-8.29, 4.8, 8.5], [-10.36, 5.99, 10.43], [-10.37, 3.59, 12.35], [-8.3, 4.79, 13.91], [-10.37, 5.99, 16.66], [-10.37, 3.59, 18.22], [-8.3, 4.79, 20.15], [-10.37, 5.99, 22.09], [-10.37, 3.59, 23.64], [-8.3, 4.79, 26.39], [-10.37, 5.99, 27.95], [-10.38, 3.56, 29.83], [-8.33, 4.78, 31.67], [-10.36, 5.96, 33.3], [-2.07, 3.6, 6.96], [-2.07, 1.2, 8.5], [-4.14, 2.4, 10.43], [-4.15, 0.0, 12.35], [-2.07, 1.2, 13.91], [-4.15, 2.39, 16.66], [-4.15, 0.0, 18.22], [-2.07, 1.2, 20.15], [-4.15, 2.39, 22.09], [-4.15, 0.0, 23.64], [-2.07, 1.2, 26.39], [-4.15, 2.39, 27.95], [-4.15, 7.08, 29.82], [-2.1, 1.25, 31.65], [-4.14, 2.11, 33.38], [-4.14, 0.01, 6.96], [-4.14, 4.8, 8.5], [-6.22, 5.99, 10.43], [-6.22, 3.59, 12.35], [-4.15, 4.79, 13.91], [-6.22, 5.99, 16.66], [-6.22, 3.59, 18.22], [-4.15, 4.79, 20.15], [-6.22, 5.99, 22.09], [-6.22, 3.59, 23.64], [-4.15, 4.79, 26.39], [-6.22, 5.99, 27.95], [-6.16, 3.63, 29.9], [-4.21, 4.88, 32.74], [-6.62, 6.17, 33.41], [-10.36, 3.6, 6.96], [-10.36, 1.2, 8.5], [-12.44, 2.4, 10.43], [-0.0, 0.0, 12.35], [-10.37, 1.2, 13.91], [-0.0, 2.39, 16.66], [-0.0, 0.0, 18.22], [-10.37, 1.2, 20.15], [-0.0, 2.39, 22.09], [-12.44, 0.0, 23.64], [-10.37, 1.2, 26.39], [-0.0, 2.39, 27.95], [-12.39, 0.02, 29.87], [-10.38, 1.17, 31.84], [-0.16, 2.4, 33.26], [-12.43, 0.01, 6.96], [-12.44, 4.8, 8.5], [-2.07, 5.99, 10.43], [-2.07, 3.59, 12.35], [-12.44, 4.79, 13.91], [-2.07, 5.99, 16.66], [-2.07, 3.59, 18.22], [-0.0, 4.79, 20.15], [-2.07, 5.99, 22.09], [-2.07, 3.59, 23.64], [-0.0, 4.79, 26.39], [-2.07, 5.99, 27.95], [-2.12, 3.6, 29.91], [-0.0, 4.79, 31.75], [-1.72, 6.14, 33.46], [-11.1, 6.58, 54.48], [-4.89, 1.36, 54.48], [-6.73, 0.22, 53.49], [-0.51, 0.54, 53.49], [-10.32, 6.06, 53.24], [-4.1, 1.88, 53.24], [-4.15, 3.53, 52.99], [-10.37, 4.41, 52.99], [-12.34, 2.63, 52.71], [-6.11, 5.31, 52.72], [-8.8, 6.42, 52.88], [-2.58, 1.52, 52.88], [-1.89, 3.84, 51.84], [-8.11, 4.11, 51.84], [-4.97, 4.53, 51.97], [-11.19, 3.41, 51.96], [-4.92, 1.24, 51.89], [-11.14, 6.7, 51.89], [-7.39, 1.56, 51.28], [-1.17, 6.39, 51.29], [-3.89, 5.27, 51.06], [-10.11, 2.68, 51.05], [-12.0, 4.41, 50.88], [-5.78, 3.53, 50.88], [-5.93, 1.88, 50.74], [-12.15, 6.06, 50.75], [-9.36, 0.49, 50.38], [-3.14, 0.27, 50.38], [-2.31, 2.81, 49.72], [-8.54, 5.14, 49.73], [-5.34, 1.49, 49.32], [-11.56, 6.46, 49.32], [-10.64, 3.91, 48.7], [-4.41, 4.03, 48.7], [-1.62, 2.46, 48.35], [-7.84, 5.48, 48.34], [-7.96, 7.13, 48.16], [-1.75, 0.81, 48.17], [-3.61, 6.24, 48.03], [-9.83, 1.72, 48.01], [-0.13, 2.8, 47.93], [-6.37, 5.09, 47.92], [-5.65, 0.38, 47.12], [-11.87, 0.38, 47.12], [-8.76, 0.97, 47.11], [-2.54, 6.97, 47.12], [-8.77, 4.83, 47.12], [-2.53, 3.11, 47.11], [-11.17, 5.14, 46.3], [-4.93, 2.85, 46.31], [-7.69, 1.7, 46.21], [-1.47, 6.22, 46.22], [-3.34, 0.81, 46.08], [-9.55, 7.13, 46.07], [-9.68, 5.48, 45.89], [-3.46, 2.46, 45.89], [-0.66, 4.02, 45.53], [-6.89, 3.91, 45.53], [-6.01, 6.43, 44.91], [-12.23, 1.54, 44.93], [-8.99, 5.1, 44.5], [-2.78, 2.81, 44.49], [-1.9, 0.32, 43.89], [-8.11, 0.43, 43.88], [-5.32, 6.05, 43.53], [-11.55, 1.88, 43.53], [-11.66, 3.54, 43.34], [-5.45, 4.4, 43.35], [-7.32, 2.65, 43.21], [-1.09, 5.31, 43.2], [-3.84, 6.39, 43.11], [-10.07, 1.5, 43.11], [-9.36, 3.97, 42.3], [-3.13, 3.97, 42.3], [-0.02, 4.56, 42.3], [-6.24, 3.37, 42.31], [-0.04, 1.23, 42.31], [-6.23, 6.7, 42.3], [-2.43, 1.55, 41.48], [-8.64, 6.44, 41.49], [-11.39, 5.29, 41.39], [-5.17, 2.63, 41.41], [-7.04, 4.4, 41.26], [-0.81, 3.54, 41.25], [-0.95, 1.89, 41.07], [-7.17, 6.05, 41.07], [-4.36, 0.42, 40.69], [-10.59, 0.33, 40.71], [-9.67, 2.86, 40.12], [-3.45, 5.05, 40.04], [-0.26, 1.52, 39.7], [-6.46, 6.4, 39.69], [-5.64, 3.85, 39.05], [-11.86, 4.09, 39.06], [-9.06, 2.48, 38.7], [-2.83, 5.45, 38.63], [-3.02, 7.1, 38.49], [-9.24, 0.84, 38.55], [-11.11, 6.29, 38.31], [-4.88, 1.66, 38.3], [-7.58, 2.77, 38.2], [-1.36, 5.16, 38.11], [-0.67, 0.49, 37.55], [-6.91, 0.28, 37.59], [-3.8, 0.92, 37.4], [-10.03, 7.05, 37.43], [-3.79, 4.78, 37.44], [-10.02, 3.16, 37.55], [-6.23, 5.07, 36.73], [-12.44, 2.84, 36.81], [-2.66, 1.7, 36.65], [-8.87, 6.3, 36.67], [-10.83, 0.9, 36.42], [-4.61, 7.07, 36.38], [-4.77, 5.44, 36.26], [-10.96, 2.55, 36.29], [-8.3, 4.21, 35.85], [-1.93, 3.77, 35.86], [-4.13, 4.82, 34.93], [-10.36, 3.2, 35.0]], "relaxed_positions_A": [[-6.21, 3.6, 6.96], [-6.22, 1.2, 8.5], [-8.29, 2.4, 10.43], [-8.3, 0.0, 12.35], [-6.22, 1.2, 13.91], [-8.3, 2.39, 16.66], [-8.3, 0.0, 18.22], [-6.22, 1.2, 20.15], [-8.3, 2.39, 22.09], [-8.3, 0.0, 23.64], [-6.22, 1.2, 26.39], [-8.3, 2.39, 27.95], [-8.35, 0.03, 29.89], [-6.18, 1.22, 31.62], [-8.15, 2.36, 33.22], [-8.29, 0.01, 6.96], [-8.29, 4.8, 8.5], [-10.36, 5.99, 10.43], [-10.37, 3.59, 12.35], [-8.3, 4.79, 13.91], [-10.37, 5.99, 16.66], [-10.37, 3.59, 18.22], [-8.3, 4.79, 20.15], [-10.37, 5.99, 22.09], [-10.37, 3.59, 23.64], [-8.3, 4.79, 26.39], [-10.37, 5.99, 27.95], [-10.38, 3.56, 29.85], [-8.32, 4.78, 31.68], [-10.37, 5.95, 33.33], [-2.07, 3.6, 6.96], [-2.07, 1.2, 8.5], [-4.14, 2.4, 10.43], [-4.15, 0.0, 12.35], [-2.07, 1.2, 13.91], [-4.15, 2.39, 16.66], [-4.15, 0.0, 18.22], [-2.07, 1.2, 20.15], [-4.15, 2.39, 22.09], [-4.15, 0.0, 23.64], [-2.07, 1.2, 26.39], [-4.15, 2.39, 27.95], [-4.15, 7.09, 29.83], [-2.1, 1.25, 31.65], [-4.15, 2.11, 33.41], [-4.14, 0.01, 6.96], [-4.14, 4.8, 8.5], [-6.22, 5.99, 10.43], [-6.22, 3.59, 12.35], [-4.15, 4.79, 13.91], [-6.22, 5.99, 16.66], [-6.22, 3.59, 18.22], [-4.15, 4.79, 20.15], [-6.22, 5.99, 22.09], [-6.22, 3.59, 23.64], [-4.15, 4.79, 26.39], [-6.22, 5.99, 27.95], [-6.17, 3.63, 29.92], [-4.2, 4.85, 32.73], [-6.6, 6.16, 33.43], [-10.36, 3.6, 6.96], [-10.36, 1.2, 8.5], [-12.44, 2.4, 10.43], [0.0, 0.0, 12.35], [-10.37, 1.2, 13.91], [0.0, 2.39, 16.66], [0.0, 0.0, 18.22], [-10.37, 1.2, 20.15], [0.0, 2.39, 22.09], [-12.44, 0.0, 23.64], [-10.37, 1.2, 26.39], [0.0, 2.39, 27.95], [-12.4, 0.01, 29.89], [-10.38, 1.17, 31.86], [-0.16, 2.39, 33.28], [-12.43, 0.01, 6.96], [-12.44, 4.8, 8.5], [-2.07, 5.99, 10.43], [-2.07, 3.59, 12.35], [-12.44, 4.79, 13.91], [-2.07, 5.99, 16.66], [-2.07, 3.59, 18.22], [0.0, 4.79, 20.15], [-2.07, 5.99, 22.09], [-2.07, 3.59, 23.64], [0.0, 4.79, 26.39], [-2.07, 5.99, 27.95], [-2.13, 3.61, 29.93], [0.0, 4.79, 31.76], [-1.74, 6.14, 33.49], [-11.12, 6.58, 54.47], [-4.9, 1.37, 54.47], [-6.75, 0.22, 53.47], [-0.52, 0.55, 53.48], [-10.33, 6.06, 53.22], [-4.11, 1.89, 53.22], [-4.16, 3.54, 52.97], [-10.39, 4.41, 52.97], [-12.35, 2.63, 52.7], [-6.13, 5.32, 52.7], [-8.82, 6.43, 52.86], [-2.59, 1.52, 52.87], [-1.9, 3.84, 51.83], [-8.12, 4.11, 51.82], [-4.98, 4.54, 51.95], [-11.21, 3.42, 51.95], [-4.93, 1.25, 51.87], [-11.15, 6.71, 51.88], [-7.4, 1.56, 51.27], [-1.18, 6.39, 51.28], [-3.9, 5.27, 51.05], [-10.13, 2.68, 51.04], [-12.01, 4.42, 50.87], [-5.79, 3.54, 50.87], [-5.94, 1.89, 50.73], [-12.16, 6.07, 50.74], [-9.37, 0.49, 50.37], [-3.15, 0.28, 50.37], [-2.33, 2.82, 49.71], [-8.55, 5.14, 49.71], [-5.36, 1.49, 49.31], [-11.58, 6.46, 49.31], [-10.65, 3.92, 48.69], [-4.42, 4.03, 48.68], [-1.63, 2.46, 48.33], [-7.85, 5.48, 48.33], [-7.97, 7.13, 48.14], [-1.76, 0.81, 48.15], [-3.62, 6.24, 48.01], [-9.84, 1.72, 48.0], [-0.14, 2.8, 47.91], [-6.38, 5.09, 47.91], [-5.66, 0.38, 47.1], [-11.88, 0.38, 47.1], [-8.77, 0.98, 47.1], [-2.55, 6.97, 47.11], [-8.79, 4.83, 47.11], [-2.54, 3.11, 47.1], [-11.18, 5.14, 46.28], [-4.94, 2.85, 46.3], [-7.7, 1.7, 46.19], [-1.48, 6.23, 46.21], [-3.35, 0.81, 46.06], [-9.56, 7.14, 46.05], [-9.7, 5.48, 45.87], [-3.47, 2.47, 45.87], [-0.67, 4.03, 45.51], [-6.91, 3.91, 45.52], [-6.02, 6.44, 44.9], [-12.24, 1.55, 44.91], [-9.0, 5.11, 44.49], [-2.79, 2.81, 44.48], [-1.91, 0.33, 43.88], [-8.13, 0.44, 43.87], [-5.33, 6.06, 43.52], [-11.56, 1.89, 43.52], [-11.68, 3.54, 43.33], [-5.47, 4.4, 43.34], [-7.33, 2.65, 43.2], [-1.1, 5.31, 43.19], [-3.85, 6.4, 43.1], [-10.09, 1.5, 43.1], [-9.37, 3.97, 42.29], [-3.15, 3.97, 42.29], [-0.03, 4.57, 42.29], [-6.26, 3.38, 42.29], [-0.05, 1.24, 42.29], [-6.25, 6.71, 42.28], [-2.44, 1.55, 41.47], [-8.65, 6.45, 41.48], [-11.4, 5.29, 41.38], [-5.19, 2.64, 41.39], [-7.06, 4.41, 41.25], [-0.83, 3.54, 41.24], [-0.96, 1.89, 41.06], [-7.18, 6.06, 41.06], [-4.37, 0.43, 40.68], [-10.6, 0.33, 40.7], [-9.67, 2.86, 40.13], [-3.45, 5.05, 40.05], [-0.26, 1.52, 39.68], [-6.47, 6.41, 39.68], [-5.63, 3.86, 39.04], [-11.86, 4.09, 39.06], [-9.05, 2.48, 38.71], [-2.83, 5.46, 38.64], [-3.02, 7.1, 38.5], [-9.24, 0.84, 38.55], [-11.11, 6.29, 38.32], [-4.88, 1.66, 38.3], [-7.58, 2.77, 38.2], [-1.36, 5.16, 38.13], [-0.67, 0.48, 37.54], [-6.91, 0.3, 37.57], [-3.8, 0.93, 37.4], [-10.03, 7.04, 37.44], [-3.78, 4.79, 37.45], [-10.02, 3.16, 37.56], [-6.22, 5.08, 36.74], [-12.44, 2.84, 36.82], [-2.65, 1.71, 36.65], [-8.87, 6.28, 36.69], [-10.82, 0.9, 36.43], [-4.6, 7.08, 36.38], [-4.76, 5.44, 36.26], [-10.96, 2.55, 36.3], [-8.29, 4.2, 35.87], [-1.92, 3.78, 35.88], [-4.12, 4.82, 34.93], [-10.35, 3.2, 35.01]], "largest_force_eV_per_A": 0.043}, "notes_on_the_results": {"warnings": ["Over the whole zone, and with spin–orbit coupling, HSE06 leaves Bi₂Se₃ next to no gap, so it has no band edges to line up.", "In the slab of SrSiO₃, the elements' potentials have shifted from the bulk's by amounts that differ by 0.31 eV, and their mean places its edges."], "why_null": "Values of hse06_gap_eV, bare_ionisation_energy_eV, bare_electron_affinity_eV, valence_offset_eV, conduction_offset_eV and alignment that aren't known to be sound are left out."}, "run_times": ["structure search with the learned potential PET-MAD and D3 (210 atoms): 633 s on 16 vCPUs (AMD EPYC).", "r²SCAN+rVV10 potentials and edges of a bulk crystal in our DFT code, 2 runs (5 to 30 atoms): 10 to 16 s each on 16 vCPUs (AMD EPYC, Intel Xeon).", "HSE06 band edges of a bulk crystal in our DFT code (5 atoms): 9 s on 16 vCPUs (AMD EPYC).", "HSE06 band edges of a bulk crystal in our DFT code (30 atoms): 9 s on 60 vCPUs (AMD EPYC).", "r²SCAN+rVV10 relaxation of a slab in our DFT code, 3 runs (90 to 210 atoms): 76 to 731 s each on 16 vCPUs (AMD EPYC, Intel Xeon).", "r²SCAN+rVV10 single point of a slab in our DFT code, 3 runs (90 to 210 atoms): 44 to 538 s each on 16 vCPUs (AMD EPYC).", "HSE06 band edges of Bi₂Se₃, at listed points and over the zone, in our DFT code (5 atoms): 15 s on 16 vCPUs (AMD EPYC).", "HSE06 band edges of Bi₂Se₃ over the zone, without and with spin–orbit coupling, each started from r²SCAN, in our DFT code (5 atoms): 351 s on 16 vCPUs (Intel Xeon).", "HSE06 band edges of SrSiO₃, at listed points and over the zone, in our DFT code (30 atoms): 30 s on 16 vCPUs (AMD EPYC)."]}